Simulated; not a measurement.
{"material": "I-42d AgAlSe₂(101) on R-3m NaRhO₂(10-14)", "family": "junctions of semiconductors and insulators", "design": {"substrate": "NaRhO2", "film": "AgAlSe2", "fit": 1}, "method": "One abrupt interface between two stoichiometric slabs in vacuum, at 0 K, with the film strained to the substrate. Indices are on the axes of each space group's standard setting. Each crystal was relaxed beforehand in r²SCAN+rVV10 in VASP. The learned potential PET-MAD ranked its faces and endings, and with D3 chose the arrangement, and but for magnetic metals and some other magnets set the film's thinning and inner displacements and each slab's far face, which DFT holds as they are. r²SCAN+rVV10 in our DFT code (PAW, 480 eV, dipole correction) relaxed up to 6 Å on each side of the interface, and the same atoms of each slab alone, for up to three pairs of endings. The values are those of the pair with the highest work of separation less the cost of its two cuts, which is the potential's less what the bare slabs gain in DFT. Band edges are those of the unstrained bulk crystals in HSE06, plus any spin–orbit shift from r²SCAN in VASP, lined up by the atoms' potentials in each slab's middle, and followed to the interface along any field there.", "check_against_measurements": {"summary": "The valence offsets were compared with published measurements on 103 pairs, whatever face was measured, and the conduction offsets on 40, many of them derived from measured gaps. They were 0.91 and 0.93 eV off (root mean square). Half of the valence offsets were within 0.38 eV, but 19 missed by over 1 eV, and the worst by 3.9 eV. Sorted afterwards, those with a face that is said to be made neutral by a partly filled plane, or with a warning of a field, did no better than predicting no change, and those with a gap of over 6 eV were about 1.2 eV off. The work and the dipole are unchecked. About a fifth of the library was added after this comparison: most of its magnets, ordered alloys and semimetals, every crystal of over 24 atoms, and those with Pr, Nd or a noble gas.", "properties": {"valence offset": {"bar": "missed, with a mean error in a change of 0.92 eV, against a bar of 0.35 and 1.76 for predicting no change", "least_change_taken_as_resolved": "0.95 eV"}, "conduction offset": {"bar": "missed, with a mean error in a change of 0.70 eV, against a bar of 0.35 and 1.42 for predicting no change", "least_change_taken_as_resolved": "0.95 eV"}}}, "known_limit": "Our DFT code often warns that a k-mesh, which is shifted off Γ, lacks the crystal's symmetry. For 107 bulk crystals with that warning, the HSE06 gaps were within 0.1 eV of VASP's. Its effect on the slabs is untested.", "warnings": ["Nothing tests how far the two crystals would react in time, or whether this interface could be grown. Other faces, endings or oxygen contents can give very different values."], "substrate": {"formula": "NaRhO2", "space_group": "R-3m", "lattice_lengths_A": [3.111, 3.111, 15.156], "face": "(10-14)", "cells_in_the_ending": 1, "outer_planes_before_relaxing": "NaRhO₂, NaRhO₂ at 2.3 Å", "on_the_relaxed_bare_face": "each element's outermost atom lies at a depth of 0.0 Å for Na, 0.0 Å for O and 0.2 Å for Rh", "hse06_gap_eV": 3.25, "r2scan_rvv10_gap_without_spin_orbit_coupling_eV": 1.73, "spin_orbit_coupling_included": true, "bare_ionisation_energy_eV": 5.02, "bare_electron_affinity_eV": 1.77}, "film": {"formula": "AgAlSe2", "space_group": "I-42d", "lattice_lengths_A": [5.976, 5.976, 10.875], "face": "(101)", "cells_in_the_ending": 1, "outer_planes_before_relaxing": "Se, Al at 0.5 Å, Se at 1.1 Å, Al at 1.8 Å", "on_the_relaxed_bare_face": "each element's outermost atom lies at a depth of 0.0 Å for Se, 1.1 Å for Al and 2.9 Å for Ag", "note": "The lattice lengths are the unstrained crystal's, and the bare levels the strained film's.", "hse06_gap_eV": 2.31, "r2scan_rvv10_gap_without_spin_orbit_coupling_eV": 1.78, "spin_orbit_coupling_included": true, "bare_ionisation_energy_eV": 6.43, "bare_electron_affinity_eV": 4.11}, "fit": "1 cell of AgAlSe₂(101) on 2 of NaRhO₂(10-14), with [010] along [1-210], in 38.6 Å² and 104 atoms; the film is strained by +4.1% and −0.1% in the plane and −2.3% along its normal", "values": {"valence_offset_eV": 0.14, "conduction_offset_eV": -0.8, "work_of_separation_J_per_m2": 1.4, "shortest_distance_across_A": 1.79, "interface_dipole_eV": 1.54, "alignment": "between types I and II, as the two valence edges are nearly level"}, "standard_errors": {}, "definitions": {"valence_offset_eV": "The film's valence edge less the substrate's.", "conduction_offset_eV": "The film's conduction edge less the substrate's.", "work_of_separation_J_per_m2": "The energy to part the interface into two relaxed slabs, with the film still strained.", "shortest_distance_across_A": "The shortest distance between an atom of the substrate and one of the film.", "interface_dipole_eV": "How far joining raises the film's levels against the substrate's, from where a common vacuum level puts them."}, "search": ["the learned potential PET-MAD, with D3's dispersion, relaxed 32 placings of 2 pairs of endings, and has a work of separation of 1.50 J/m² for this one", "NaRhO₂ ends, before relaxing and in one cell of its face, in NaRhO₂, NaRhO₂ at 2.3 Å", "AgAlSe₂ ends, before relaxing and in one cell of its face, in Se, Al at 0.5 Å, Se at 1.1 Å, Al at 1.8 Å"], "other_endings": ["in the same DFT with AgAlSe₂ ending in Ag, Se at 0.7 Å, Ag at 1.3 Å, Se at 2.2 Å, which ranks 0.55 J/m² behind: valence offset −0.58 eV, conduction offset −1.52 eV, dipole +0.62 eV and work of separation 0.85 J/m², with a bare ionisation energy of 6.22 eV for AgAlSe₂ and Ag–O nearest across (its joined cell's furthest atom, of Ag, moved 2.71 Å; less sure, for a rearranged joined cell)"], "bonding": "shortest distance across 1.79 Å (Al–O, the film's atom first); contacts within 1.17 times their covalent radii and 0.7 Å of both atoms' shortest: Al–O 2.6 per nm² at 1.79 Å, Se–Rh 2.6 per nm² at 2.42 Å, Se–Na 5.2 per nm² at 2.85–3.08 Å", "structure": {"cell_A": [[-6.222, 0.0, 0.0], [-3.111, -6.199, 0.0], [0.0, 0.0, 51.84]], "symbols": "O Na Rh O O Na Rh O O Na Rh O O Na Rh O O Na Rh O O Na Rh O O Na Rh O O Na Rh O O Na Rh O O Na Rh O O Na Rh O O Na Rh O O Na Rh O O Na Rh O O Na Rh O O Na Rh O O Na Rh O O Na Rh O Ag Se Ag Se Al Se Al Se Ag Se Ag Se Al Se Al Se Ag Se Ag Se Al Se Al Se Ag Se Ag Se Al Se Al Se", "substrate_atoms": 72, "positions_from_the_learned_potential_A": [[-4.67, -4.52, 6.57], [-6.22, -0.08, 6.54], [-6.23, -3.22, 6.7], [-4.67, -1.84, 6.79], [-6.22, -3.0, 8.69], [-4.67, -4.77, 8.84], [-4.67, -1.64, 8.85], [-6.22, -0.29, 8.97], [-4.67, -1.44, 10.92], [-6.22, -3.17, 11.04], [-6.22, -0.07, 11.03], [-4.67, -4.91, 11.16], [-6.22, -6.06, 13.08], [-4.67, -1.61, 13.22], [-4.67, -4.71, 13.22], [-6.22, -3.35, 13.35], [-4.67, -4.5, 15.28], [-6.22, -0.05, 15.41], [-6.22, -3.14, 15.41], [-4.67, -1.79, 15.55], [-3.11, -2.94, 17.47], [-4.67, -4.68, 17.61], [-4.67, -1.58, 17.61], [-6.22, -0.23, 17.75], [-4.67, -1.4, 19.68], [-6.21, -3.13, 19.79], [-6.22, -0.03, 19.79], [-4.67, -4.86, 19.9], [-3.1, -6.01, 21.86], [-4.67, -1.55, 22.05], [-4.66, -4.67, 21.98], [-6.2, -3.31, 22.19], [-4.66, -4.55, 24.0], [-3.05, -0.06, 24.21], [-6.25, -3.21, 24.22], [-4.71, -1.83, 24.7], [-7.78, -4.52, 6.57], [-3.11, -0.08, 6.54], [-3.12, -3.22, 6.7], [-1.56, -1.84, 6.79], [-3.11, -3.0, 8.69], [-7.78, -4.77, 8.84], [-1.56, -1.64, 8.85], [-3.11, -0.29, 8.97], [-1.56, -1.44, 10.92], [-3.11, -3.17, 11.04], [-3.11, -0.07, 11.03], [-7.78, -4.91, 11.16], [-3.11, -6.06, 13.08], [-1.56, -1.61, 13.22], [-7.78, -4.71, 13.22], [-3.11, -3.35, 13.35], [-7.78, -4.5, 15.28], [-3.11, -0.05, 15.41], [-3.11, -3.14, 15.41], [-1.56, -1.79, 15.55], [-6.22, -2.94, 17.47], [-7.78, -4.68, 17.61], [-1.56, -1.58, 17.61], [-3.11, -0.23, 17.75], [-1.55, -1.4, 19.68], [-3.11, -3.12, 19.79], [-3.11, -0.03, 19.8], [-7.77, -4.86, 19.89], [-6.23, -6.04, 21.86], [-1.55, -1.56, 22.01], [-7.78, -4.66, 21.95], [-3.12, -3.27, 22.1], [-7.77, -4.53, 23.95], [-0.1, -0.07, 24.49], [-3.08, -3.26, 24.23], [-1.55, -1.89, 24.3], [-1.03, -1.11, 44.74], [-5.35, -2.55, 45.3], [-7.11, -3.83, 43.86], [-2.94, -0.09, 43.53], [-4.44, -2.0, 43.21], [-3.09, -3.88, 42.47], [-4.36, -5.83, 41.86], [-5.91, -1.39, 41.37], [-7.44, -3.41, 40.59], [-5.68, -5.31, 39.93], [-4.33, -0.99, 39.26], [-2.8, -3.03, 38.48], [-4.35, -4.82, 38.0], [-6.16, -0.54, 37.37], [-7.46, -2.47, 36.75], [-5.91, -4.25, 36.27], [-4.33, -0.09, 35.48], [-2.57, -1.98, 34.82], [-4.33, -3.87, 34.15], [-9.03, -5.91, 33.36], [-1.24, -1.5, 32.88], [-6.16, -3.42, 32.25], [-7.46, -5.34, 31.63], [-2.8, -0.93, 31.15], [-4.46, -2.88, 30.21], [-2.56, -4.77, 29.76], [-1.33, -0.34, 29.04], [-6.05, -2.34, 28.09], [-7.42, -4.31, 27.85], [-6.17, -6.17, 27.04], [-4.32, -1.93, 26.44], [-3.14, -3.98, 26.54]], "relaxed_positions_A": [[-4.67, -4.52, 6.57], [-6.22, -0.08, 6.54], [-6.23, -3.22, 6.7], [-4.67, -1.84, 6.79], [-6.22, -3.0, 8.69], [-4.67, -4.77, 8.84], [-4.67, -1.64, 8.85], [-6.22, -0.29, 8.97], [-4.67, -1.44, 10.92], [-6.22, -3.17, 11.04], [-6.22, -0.07, 11.03], [-4.67, -4.91, 11.16], [-6.22, -6.06, 13.08], [-4.67, -1.61, 13.22], [-4.67, -4.71, 13.22], [-6.22, -3.35, 13.35], [-4.67, -4.5, 15.28], [-6.22, -0.05, 15.41], [-6.22, -3.14, 15.41], [-4.67, -1.79, 15.55], [-3.11, -2.94, 17.47], [-4.67, -4.68, 17.61], [-4.67, -1.58, 17.61], [-6.22, -0.23, 17.75], [-4.67, -1.38, 19.67], [-6.21, -3.13, 19.8], [-6.22, -0.02, 19.8], [-4.67, -4.87, 19.92], [-3.1, -6.0, 21.86], [-4.67, -1.55, 22.07], [-4.66, -4.67, 22.0], [-6.19, -3.33, 22.22], [-4.67, -4.56, 24.02], [-3.06, -0.07, 24.25], [-6.27, -3.21, 24.24], [-4.71, -1.84, 24.75], [-7.78, -4.52, 6.57], [-3.11, -0.08, 6.54], [-3.12, -3.22, 6.7], [-1.56, -1.84, 6.79], [-3.11, -3.0, 8.69], [-7.78, -4.77, 8.84], [-1.56, -1.64, 8.85], [-3.11, -0.29, 8.97], [-1.56, -1.44, 10.92], [-3.11, -3.17, 11.04], [-3.11, -0.07, 11.03], [-7.78, -4.91, 11.16], [-3.11, -6.06, 13.08], [-1.56, -1.61, 13.22], [-7.78, -4.71, 13.22], [-3.11, -3.35, 13.35], [-7.78, -4.5, 15.28], [-3.11, -0.05, 15.41], [-3.11, -3.14, 15.41], [-1.56, -1.79, 15.55], [-6.22, -2.94, 17.47], [-7.78, -4.68, 17.61], [-1.56, -1.58, 17.61], [-3.11, -0.23, 17.75], [-1.55, -1.38, 19.67], [-3.11, -3.12, 19.8], [-3.11, -0.03, 19.8], [-7.77, -4.87, 19.91], [-6.23, -6.02, 21.86], [-1.55, -1.56, 22.02], [-7.78, -4.66, 21.97], [-3.12, -3.27, 22.13], [-7.78, -4.54, 23.97], [-0.11, -0.08, 24.54], [-3.08, -3.27, 24.27], [-1.55, -1.92, 24.33], [-1.04, -1.09, 44.8], [-5.35, -2.54, 45.36], [-7.11, -3.82, 43.92], [-2.94, -0.07, 43.59], [-4.44, -1.99, 43.27], [-3.09, -3.86, 42.53], [-4.36, -5.82, 41.92], [-5.91, -1.37, 41.43], [-7.44, -3.4, 40.65], [-5.68, -5.29, 39.99], [-4.34, -0.98, 39.33], [-2.8, -3.02, 38.54], [-4.35, -4.81, 38.06], [-6.16, -0.53, 37.43], [-7.46, -2.45, 36.81], [-5.91, -4.24, 36.33], [-4.33, -0.07, 35.54], [-2.57, -1.97, 34.88], [-4.34, -3.86, 34.21], [-9.03, -5.89, 33.42], [-1.24, -1.48, 32.95], [-6.16, -3.4, 32.31], [-7.46, -5.33, 31.69], [-2.8, -0.91, 31.21], [-4.47, -2.88, 30.28], [-2.55, -4.75, 29.81], [-1.33, -0.3, 29.1], [-6.06, -2.33, 28.17], [-7.42, -4.28, 27.88], [-6.19, -6.17, 27.1], [-4.36, -1.93, 26.5], [-3.16, -3.97, 26.58]], "largest_force_eV_per_A": 0.025}, "run_times": ["structure search with the learned potential PET-MAD and D3 (104 atoms): 250 s on 16 vCPUs (AMD EPYC).", "r²SCAN+rVV10 potentials and edges of a bulk crystal in our DFT code, 2 runs (4 to 8 atoms): 4 to 6 s each on 16 vCPUs (AMD EPYC).", "HSE06 band edges of a bulk crystal in our DFT code, 2 runs (4 to 8 atoms): 7 to 9 s each on 16 vCPUs (AMD EPYC).", "r²SCAN+rVV10 relaxation of a slab in our DFT code, 5 runs (32 to 104 atoms): 46 to 773 s each on 16 vCPUs (AMD EPYC, Intel Xeon).", "r²SCAN+rVV10 single point of a slab in our DFT code, 5 runs (32 to 104 atoms): 34 to 317 s each on 16 vCPUs (AMD EPYC, Intel Xeon)."]}